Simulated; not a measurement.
{"capacitor": "A film of monoclinic (P2₁/c) HfO₂ (001), 8 cation planes thick, at the polar bulk's lattice, between Si-ended CoSi₂(001) electrodes", "model": "It's a periodic stack at 0 K, which starts as one domain with abrupt, coherent interfaces, though the search may move their outermost anions. One slab of the electrode joins the film's top to the next image's bottom, which shorts the capacitor. The cell's area is 26.2 Å², each plane has 2 of the film's cations, and the electrodes are strained onto it. Below, the bulk is a crystal that is held at the film's lattice in the plane, and relaxed across it. Unless a change is named, the film starts stoichiometric, with each face ending in half of a plane of O, one for each outermost cation. Its twofold axis lies in the plane, along the polar bulk's long axis, and is listed first. Polarisation is counted from the cubic fluorite's, with every O kept between its two planes of cations.", "method": "Plane-wave PAW DFT in VASP 6.6.1 at 520 eV, with 6 irreducible k-points, Gaussian smearing of 0.15 eV and no spin. For each face the learned potential PET-MAD proposed structures, from a basin-hopping search of the registry and the outermost atoms' places, at one orientation of the electrode. Where it found several low ones, they were ranked by three DFT steps each, in a film of 6 cation planes whose middle was held as in the bulk. The whole stack's atoms and its third cell vector were then relaxed in r²SCAN+rVV10, with PET-MAD proposing the steps. Every other method is a single point on that structure. A barrier is the distance from the Fermi level to the film's band edge, extrapolated to its outermost cations along the straight line of the electrostatic potential at its middle's atoms, whose slope is the field. In a polar (001) fluorite that line is fitted with a tail from each face, which falls to 31% a plane, so its field is the one that the middle would have without the faces' distortions. r²SCAN+rVV10's edges are those of a crystal that repeats the film's middle, on a Γ-centred mesh and without spin–orbit coupling. Each other method's edges are those, moved by its difference from r²SCAN+rVV10 in the bulk. r²SCAN+rVV10, PBEsol, LDA and RPBE, whose gaps are too small, are each self-consistent in the whole stack, as is TASK, whose gap is wider. The values with HSE06's edges keep r²SCAN+rVV10's potential and Fermi level in the stack. The polarisation is the Berry phase of the crystal that repeats the middle, and the displacement field adds the electrons' response to the film's field, by PBEsol's optical permittivity. A layer's offset is null where it lacks a fifth or more of the bulk's anions. A contact is a pair within 1.2 times the sum of its covalent radii, and isn't a bond where anions lie between two metals.", "known_errors": "These ideal interfaces miss our marks against measured ones, which are rough, oxidised and full of defects. Our 52 barriers with HSE06's edges are a mean of 0.6 eV (28%) off, counting three that we couldn't calculate as wholly wrong, and their changes between electrodes 0.47 eV (94%), with 71% of signs right. In GaN the Fermi level always came out too near the valence band, by up to 1.2 eV. In our own tests, HSE06 in the whole stack differed from its edges alone by a mean of 0.15 eV, and by up to 0.7 (25%). An electrode twice as thick moved two stacks' barriers by up to 0.07 eV (3%), and Quantum ESPRESSO matched VASP's PBEsol barriers to a mean of 0.01 eV (under 1%). These energies have no measured values to be checked against. Faces of nearly the same energy can have very different barriers, and the search can miss a lower one. Between HfO₂, Hf₀.₅Zr₀.₅O₂ and ZrO₂ on one electrode, beyond the usual shift between those films, 30% of the barriers differed by over 0.25 eV (14% of their mean), and the worst by 2.5 eV, which can reverse the change on switching. So such a difference may come from the face that was found, and not from the film or electrode.", "numerical_checks": "The relaxation took 5 DFT points, and left a largest force of 0.027 eV/Å. A single point with spin ended with no moment over 0.05 µB. A finer k-mesh moves PBEsol's barriers by up to 0.028 eV (0.7% of its gap), and the voltage across the film from 0.003 to 0.003 V.", "doubts": ["The electrode is strained by up to 5.6%."], "the_film's_bulk": {"lattice": "held at the film's in the plane", "atoms_in_its_cell": 12, "that_cell's_r²SCAN+rVV10_edges_A": [5.221, 5.012, 5.23], "angles_deg": [98.7, 90.0, 90.0], "gaps_eV": {"r²SCAN+rVV10": 4.65, "PBEsol": 4.08, "LDA": 4.0, "RPBE": 4.26, "TASK": 5.51, "HSE06": 5.78}, "the_polar_phase's_r²SCAN+rVV10_polarisation_across_the_film_uC_per_cm2": 54.8, "its_PBEsol_optical_permittivity": 5.0}, "the_electrodes": {"crystal": "fluorite-type CoSi₂", "face": "Si-ended CoSi₂(001)", "r²SCAN+rVV10_bulk_a_b_c_A": [5.307, 5.307, 5.307], "principal_strains_to_fit_the_film_percent": [-1.6, -5.6], "atomic_planes": 7, "atoms_in_its_first_plane": {"Si": 4}}, "against_the_polar_film": {"about": "Both capacitors have the same atoms and the polar bulk's lattice in the plane, and each has its own lowest interfaces.", "this_film": "It stays monoclinic.", "the_polar_film": "It stays polar, with 100% of the bulk's polarisation across its middle.", "energy_over_the_polar_capacitor_meV_per_formula_unit": {"r²SCAN+rVV10": -15.0, "PBEsol": -35.0, "LDA": -22.0, "RPBE": -76.0, "the_methods_agree_in_sign": "yes", "PBEsol_on_a_finer_k-mesh": -36.0}, "the_same_for_the_bulk_crystals_in_that_plane_meV_per_formula_unit": {"r²SCAN+rVV10": -40.0, "PBEsol": -53.0, "LDA": -45.0, "RPBE": -77.0}, "what_the_two_interfaces_and_the_field_add_to_that_difference_J_per_m2": {"r²SCAN+rVV10": 0.24, "PBEsol": 0.18, "LDA": 0.23, "RPBE": 0.01}}, "the_film": {"outcome": "It stays monoclinic.", "between_the_outermost_cation_planes_A": 18.33, "barriers_at_the_bottom_and_top_eV": {"HSE06's edges on r²SCAN+rVV10's line-up": {"for_electrons": [1.25, 1.25], "for_holes": [4.48, 4.48]}, "r²SCAN+rVV10": {"for_electrons": [0.85, 0.85], "for_holes": [3.76, 3.75]}, "PBEsol": {"for_electrons": [0.63, 0.63], "for_holes": [3.4, 3.4]}, "LDA": {"for_electrons": [0.53, 0.53], "for_holes": [3.42, 3.41]}, "RPBE": {"for_electrons": [0.76, 0.76], "for_holes": [3.44, 3.44]}, "TASK": {"for_electrons": [1.29, 1.29], "for_holes": [4.17, 4.17]}, "PBEsol_on_a_finer_k-mesh": {"for_electrons": [0.6, 0.6], "for_holes": [3.43, 3.43]}}, "upward_field_in_the_film_MV_per_cm": {"r²SCAN+rVV10": 0.0, "PBEsol": 0.0, "LDA": 0.0, "RPBE": 0.0, "TASK": 0.0}, "r²SCAN+rVV10_in_the_middle": {"upward_polarisation_of_its_structure_at_no_field_uC_per_cm2": 0.0, "upward_displacement_field_uC_per_cm2": 0.0, "strain_across_the_film_percent": 1.0}, "r²SCAN+rVV10_cation_planes_from_the_bottom": {"height_A": [0.0, 2.62, 5.25, 7.86, 10.47, 13.08, 15.71, 18.33], "cations'_offset_above_their_layer's_anions_A": [null, 0.0, 0.0, 0.0, 0.0, 0.0, 0.0, null], "that_offset_in_the_bulk_A": [0.0, 0.0, 0.0, 0.0, 0.0, 0.0, 0.0, 0.0], "states_at_the_Fermi_level_per_eV_and_cation": [0.097, 0.0061, 0.0004, 2.7e-05, 2.7e-05, 0.0004, 0.0062, 0.098], "cations'_mean_Bader_charge_e": [2.47, 2.65, 2.65, 2.65, 2.65, 2.65, 2.65, 2.47]}, "r²SCAN+rVV10_interfaces": {"bottom": {"outermost_cations_to_the_electrode's_first_plane_A": 2.61, "that_plane's_buckling_A": 0.14, "outermost_non-metals'_heights_beyond_those_cations_A": {"O": [0.82, 0.99]}, "contacts_from_the_film_to_the_electrode": [{"pair": "O–Si", "per_nm2": 7.6, "shortest_and_mean_A": [1.71, 1.74]}, {"pair": "Hf–Si", "per_nm2": 26.7, "shortest_and_mean_A": [2.9, 3.13]}], "Bader_charge_of_the_electrode's_nearer_half_e_per_nm2": 2.6, "outermost_non-metals'_mean_Bader_charges_e": {"O": -1.48}, "search": "Of 192 structures relaxed on PET-MAD, no other was distinct and low enough to try in DFT."}, "top": {"outermost_cations_to_the_electrode's_first_plane_A": 2.61, "that_plane's_buckling_A": 0.14, "outermost_non-metals'_heights_beyond_those_cations_A": {"O": [0.82, 0.98]}, "contacts_from_the_film_to_the_electrode": [{"pair": "O–Si", "per_nm2": 7.6, "shortest_and_mean_A": [1.71, 1.74]}, {"pair": "Hf–Si", "per_nm2": 26.7, "shortest_and_mean_A": [2.9, 3.13]}], "Bader_charge_of_the_electrode's_nearer_half_e_per_nm2": 2.6, "outermost_non-metals'_mean_Bader_charges_e": {"O": -1.48}, "search": "Of 192 structures relaxed on PET-MAD, no other was distinct and low enough to try in DFT."}}, "r²SCAN+rVV10_structure": {"formula": "O32Hf16Si16Co6", "cell_A": [[0.0, 5.012, 0.0], [-5.221, 0.0, 0.0], [-0.093, -0.552, 31.733]], "atoms_x_y_z_A": "Si -3.84 1.37 -5.34; Si -1.23 3.87 -5.33; Si -1.22 1.36 -5.32; Si -3.85 3.88 -5.31; Co -2.51 0.13 -3.88; Co -5.17 2.61 -3.87; Si -3.59 1.63 -2.68; Si -3.99 4.04 -2.67; Si -1.47 3.65 -2.56; Si -1.11 1.24 -2.54; O -3.80 1.46 -0.99; O -1.21 3.73 -0.82; Hf -5.02 0.08 -0.17; Hf -2.39 2.37 0.17; O -3.65 3.89 0.65; O -1.29 0.85 1.11; O -3.94 1.27 1.50; O -1.55 3.21 1.96; Hf -2.81 4.79 2.42; Hf -0.18 1.96 2.82; O -4.23 3.58 3.21; O -1.30 0.42 3.78; O -3.84 0.90 4.07; O -0.89 2.72 4.70; Hf -4.96 4.39 5.04; Hf -2.36 1.54 5.45; O -3.48 3.22 5.78; O -1.24 0.00 6.42; O -3.94 0.51 6.67; O -1.71 2.28 7.35; Hf -2.81 3.98 7.65; Hf -0.20 1.13 8.07; O -4.33 2.84 8.36; O -1.32 4.60 9.05; O -3.85 0.11 9.28; O -0.84 1.87 9.97; Hf -4.97 3.58 10.26; Hf -2.36 0.73 10.68; O -3.46 2.43 10.97; O -1.23 4.20 11.66; O -3.93 4.71 11.90; O -1.69 1.49 12.55; Hf -2.81 3.16 12.88; Hf -0.21 0.32 13.29; O -4.28 1.99 13.63; O -1.33 3.81 14.26; O -3.87 4.29 14.55; O -0.94 1.12 15.11; Hf -4.99 2.74 15.51; Hf -2.36 4.93 15.91; O -3.62 1.50 16.37; O -1.24 3.43 16.83; O -3.88 3.85 17.22; O -1.52 0.81 17.68; Hf -2.78 2.33 18.16; Hf -0.15 4.62 18.50; O -3.96 0.97 19.14; O -1.37 3.23 19.31; Si -4.05 3.45 20.87; Si -3.71 1.04 20.89; Si -1.18 0.66 21.00; Si -1.58 3.06 21.01; Co -5.22 2.08 22.20; Co -2.66 4.56 22.21; Si -1.32 0.81 23.64; Si -3.94 3.33 23.65; Si -3.94 0.82 23.66; Si -1.32 3.32 23.67; Co -2.63 2.07 25.03; Co -0.02 4.58 25.03"}}, "run_times": ["r²SCAN+rVV10 relaxation of the film's bulk crystal in VASP, 2 runs (12 atoms): 678 to 857 s each on 32 vCPUs (AMD EPYC).", "r²SCAN+rVV10, PBEsol, LDA, RPBE, TASK band edges of the film's bulk crystal in VASP, 2 runs (12 atoms): 100 to 106 s each on 32 vCPUs (AMD EPYC).", "HSE06 band edges of the film's bulk crystal in VASP, 2 runs (12 atoms): 1,671 to 2,133 s each on 32 vCPUs (AMD EPYC).", "r²SCAN+rVV10 Berry phases and PBEsol optical permittivity of the film's bulk crystal in VASP (12 atoms): 1,045 s on 32 vCPUs (AMD EPYC).", "r²SCAN+rVV10 relaxation of an electrode's bulk crystal in VASP (12 atoms): 708 s on 16 vCPUs (AMD EPYC).", "search for an interface's structure with the learned potential PET-MAD, 4 runs (46 atoms): 218 to 373 s each on 32 vCPUs (AMD EPYC, Intel Xeon).", "first relaxation of a capacitor with the learned potential PET-MAD, 7 runs (58 to 70 atoms): 9 to 22 s each on 8 vCPUs (AMD EPYC, Intel Xeon).", "r²SCAN+rVV10 relaxation of a capacitor in VASP, with steps from PET-MAD, 7 runs (58 to 70 atoms): 666 to 1,664 s each on 32 vCPUs (AMD EPYC, Intel Xeon).", "r²SCAN+rVV10 single point of a capacitor in VASP, with Bader charges by critic2, 2 runs (70 atoms): 379 to 399 s each on 32 vCPUs (AMD EPYC).", "PBEsol, LDA, RPBE single points of a capacitor in VASP, 2 runs (70 atoms): 325 to 446 s each on 32 vCPUs (AMD EPYC).", "PBEsol single point of a capacitor in VASP, 2 runs (70 atoms): 321 to 382 s each on 32 vCPUs (AMD EPYC).", "r²SCAN+rVV10 single point of a capacitor with spin in VASP, 2 runs (70 atoms): 1,054 to 1,121 s each on 32 vCPUs (AMD EPYC).", "TASK single point of a capacitor in VASP, 2 runs (70 atoms): 333 to 382 s each on 32 vCPUs (AMD EPYC, Intel Xeon).", "r²SCAN+rVV10 band edges and Berry phase of a crystal that repeats the film's middle in VASP, 2 runs (12 atoms): 78 to 107 s each on 32 vCPUs (AMD EPYC)."]}